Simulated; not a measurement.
{"property": "capture of carriers at a defect's level", "host": "zinc-blende AlAs", "formula": "AlAs", "space_group": "F-43m", "defect": "Zn on a site of Al", "symbol": "Zn_Al", "level": "(0/-1)", "method": "Every value is calculated by DFT, and not measured, in a plane-wave PAW program. The cell has 216 sites, on r²SCAN's lattice. Each charge's start came from a search of many sites, shapes and spins in r²SCAN and HSE06. HSE06 relaxed those starts. To find two states that a downhill path joins, one charge's structure is then given the other charge and relaxed. There is no spin–orbit coupling, dispersion term, vibrational entropy or narrowing of the gap by vibrations.", "no_result_in_HSE06": "Zn_Al(0) has a carrier that is spread over the cell. When the lowest Zn_Al(-1) was given a hole, a carrier stayed spread over the cell as it relaxed. No two localised states with their level in the gap were obtained. So it has no curves, which doesn't show that the real defect lacks this level.", "run_times": ["HSE06 relaxation and search for lower electronic states in the DFT code, 3 runs (216 atoms): 27 to 46 s each on one H100."]}